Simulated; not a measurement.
{"material": "P6₃mc AlN(0001)A on P6₃/mmc WS₂(0001)", "family": "junctions of semiconductors and insulators", "design": {"substrate": "WS2", "film": "AlN", "fit": 1}, "method": "One abrupt interface between two stoichiometric slabs in vacuum, at 0 K, with the film strained to the substrate. Each crystal was relaxed beforehand in r²SCAN+rVV10 in VASP. The learned potential PET-MAD ranked its faces and endings, and with D3 chose the arrangement, and but for a ferromagnet set the film's thinning and inner displacements and each slab's far face, which DFT holds as they are. r²SCAN+rVV10 in our DFT code (PAW, 480 eV, dipole correction) relaxed up to 6 Å on each side of the interface, and the same atoms of each slab alone, for up to three pairs of endings. The values are those of the pair with the highest work of separation less what its two cuts cost in the potential. Band edges are those of the unstrained bulk crystals in HSE06, plus any spin–orbit shift from r²SCAN in VASP, lined up by the atoms' potentials in each slab's middle, and followed to the interface along any field there.", "check_against_measurements": {"summary": "The valence offsets were compared with published measurements on 103 pairs, whatever face was measured, and the conduction offsets on 40, many of them derived from measured gaps. They were 0.91 and 0.93 eV off (root mean square). Half of the valence offsets were within 0.38 eV, but 19 missed by over 1 eV, and the worst by 3.9 eV. Sorted afterwards, those with a face that is said to be made neutral by a partly filled plane, or with a warning of a field, did no better than predicting no change, and those with a gap of over 6 eV were about 1.2 eV off. The work and the dipole are unchecked. About a fifth of the library was added after this comparison: most of its magnets, ordered alloys and semimetals, every crystal of over 24 atoms, and those with Pr, Nd or a noble gas.", "properties": {"valence offset": {"bar": "missed, with a mean error in a change of 0.92 eV, against a bar of 0.35 and 1.76 for predicting no change", "least_change_taken_as_resolved": "0.95 eV"}, "conduction offset": {"bar": "missed, with a mean error in a change of 0.70 eV, against a bar of 0.35 and 1.42 for predicting no change", "least_change_taken_as_resolved": "0.95 eV"}}}, "known_limit": "Where a line on other endings gives only their values, their warnings weren't printed. Such an ending may have a field, charge in its bands, next to no gap or rearranged atoms, as about half of those in a test of junctions did.", "warnings": ["Nothing tests whether the two crystals would react, or whether this interface could be grown. Other faces, endings or oxygen contents can give very different values."], "caution": "Some of these results are doubtful; see the notes after them.", "substrate": {"formula": "WS2", "space_group": "P6_3/mmc", "lattice_lengths_A": [3.167, 3.167, 12.419], "face": "(0001)", "cells_in_the_ending": 1, "outer_planes_before_relaxing": "S, W at 1.6 Å", "hse06_gap_eV": 1.5, "spin_orbit_coupling_included": true, "bare_ionisation_energy_eV": 5.45, "bare_electron_affinity_eV": 3.95}, "film": {"formula": "AlN", "space_group": "P6_3mc", "lattice_lengths_A": [3.102, 3.102, 4.972], "face": "(0001)A", "cells_in_the_ending": 4, "outer_planes_before_relaxing": "Al₃, N₄ at 0.6 Å, Al₄ at 2.5 Å", "hse06_gap_eV": 5.64, "spin_orbit_coupling_included": false, "bare_ionisation_energy_eV": 6.3, "bare_electron_affinity_eV": 0.66}, "fit": "4 cells of AlN(0001)A on 4 of WS₂(0001), with [1-210] along [11-20], in 34.8 Å² and 120 atoms; the film is strained by +2.1% and +2.1% in the plane and −1.3% along its normal", "values": {"valence_offset_eV": -0.61, "conduction_offset_eV": 3.53, "work_of_separation_J_per_m2": 0.73, "shortest_distance_across_A": 2.57, "interface_dipole_eV": 0.24, "alignment": "straddling (type I), with the lower conduction edge in WS₂ and the higher valence edge in WS₂"}, "standard_errors": {"valence_offset_eV": 0.11, "conduction_offset_eV": 0.11}, "definitions": {"valence_offset_eV": "The film's valence edge less the substrate's.", "conduction_offset_eV": "The film's conduction edge less the substrate's.", "work_of_separation_J_per_m2": "The energy to part the interface into two relaxed slabs, with the film still strained.", "shortest_distance_across_A": "The shortest distance between an atom of the substrate and one of the film.", "interface_dipole_eV": "How far joining raises the film's levels against the substrate's, from where a common vacuum level puts them.", "standard_errors": "Rough allowances for tied endings, a field in a slab or charge in r²SCAN's bands. They aren't statistical, and leave out the method's own error."}, "search": ["the learned potential PET-MAD, with D3's dispersion, relaxed 32 placings of 2 pairs of endings, and has a work of separation of 0.95 J/m² for this one", "WS₂ ends, before relaxing and in one cell of its face, in S, W at 1.6 Å", "AlN(0001)A is made neutral by a partly filled outer plane, and ends, before relaxing and in 4 cells of its face, in Al₃, N₄ at 0.6 Å, Al₄ at 2.5 Å"], "other_endings": ["in the same DFT with AlN ending in N, Al₄ at 1.9 Å, N₄ at 2.5 Å, which ranks 0.43 J/m² behind: valence offset −3.37 eV, conduction offset +0.77 eV, dipole −0.72 eV and work of separation 0.54 J/m²"], "bonding": "shortest distance across 2.57 Å (Al–S, the film's atom first); contacts within 1.17 times their covalent radii and 0.7 Å of both atoms' shortest: Al–S 8.6 per nm² at 2.57 Å", "structure": {"cell_A": [[6.335, 0.0, 0.0], [-3.167, 5.486, 0.0], [0.0, 0.0, 60.48]], "symbols": "S W S S W S S W S S W S S W S S W S S W S S W S S W S S W S S W S S W S S W S S W S S W S S W S Al N N N N Al Al Al Al N N N N Al Al Al Al N N N N Al Al Al Al N N N N Al Al Al Al N N N N Al Al Al Al N N N N Al Al Al Al N N N N Al Al Al Al N N N N Al Al Al Al N N N N Al Al Al", "substrate_atoms": 48, "positions_from_the_learned_potential_A": [[1.58, 0.91, 7.66], [-0.0, 1.83, 9.22], [1.58, 0.91, 10.79], [-0.0, 1.83, 13.84], [1.58, 0.91, 15.4], [-0.0, 1.83, 16.96], [1.58, 0.91, 20.05], [-0.0, 1.83, 21.61], [1.58, 0.91, 23.17], [-0.0, 1.83, 26.22], [1.6, 0.92, 27.79], [-0.0, 1.83, 29.33], [0.0, 3.66, 7.66], [-1.58, 4.57, 9.22], [0.0, 3.66, 10.79], [-1.58, 4.57, 13.84], [-0.0, 3.66, 15.4], [-1.58, 4.57, 16.96], [-0.0, 3.66, 20.05], [-1.58, 4.57, 21.61], [-0.0, 3.66, 23.17], [-1.59, 4.57, 26.22], [-0.0, 3.66, 27.79], [-1.59, 4.57, 29.33], [4.75, 0.91, 7.66], [3.17, 1.83, 9.22], [4.75, 0.91, 10.79], [3.17, 1.83, 13.84], [4.75, 0.91, 15.4], [3.17, 1.83, 16.96], [4.75, 0.91, 20.05], [3.17, 1.83, 21.61], [4.75, 0.91, 23.17], [3.16, 1.83, 26.21], [4.73, 0.92, 27.79], [3.16, 1.83, 29.38], [3.17, 3.66, 7.66], [1.58, 4.57, 9.22], [3.17, 3.66, 10.79], [1.58, 4.57, 13.84], [3.17, 3.66, 15.4], [1.58, 4.57, 16.96], [3.17, 3.66, 20.05], [1.58, 4.57, 21.61], [3.17, 3.66, 23.17], [1.58, 4.57, 26.22], [3.16, 3.64, 27.79], [1.58, 4.57, 29.33], [0.01, 3.64, 52.82], [-1.43, 2.81, 51.91], [-0.02, 5.32, 51.86], [-3.16, 5.47, 51.62], [1.5, 2.79, 51.94], [3.18, 1.83, 51.52], [-1.69, 4.62, 51.17], [1.67, 4.62, 51.19], [0.03, 1.7, 51.17], [3.15, 1.83, 49.52], [-1.62, 4.55, 49.31], [1.55, 4.59, 49.31], [-0.0, 1.83, 49.3], [4.73, 2.72, 48.8], [-0.03, 5.48, 48.82], [3.14, 5.48, 48.8], [1.58, 2.76, 48.82], [4.74, 2.74, 46.91], [-0.02, 5.48, 46.91], [3.15, 5.48, 46.91], [1.57, 2.74, 46.91], [3.15, 1.83, 46.36], [-1.6, 4.57, 46.36], [1.57, 4.57, 46.36], [-0.02, 1.83, 46.36], [3.15, 1.83, 44.46], [-1.6, 4.57, 44.46], [1.57, 4.57, 44.46], [-0.01, 1.83, 44.46], [4.74, 2.74, 43.91], [-0.02, 5.48, 43.91], [3.15, 5.48, 43.91], [1.57, 2.74, 43.91], [4.74, 2.74, 42.01], [-0.02, 5.48, 42.01], [3.15, 5.48, 42.01], [1.57, 2.74, 42.01], [3.15, 1.83, 41.46], [-1.6, 4.57, 41.46], [1.57, 4.57, 41.46], [-0.02, 1.83, 41.46], [3.15, 1.83, 39.55], [-1.6, 4.57, 39.55], [1.57, 4.57, 39.55], [-0.01, 1.83, 39.55], [4.74, 2.74, 39.0], [-0.02, 5.48, 39.0], [3.15, 5.48, 39.0], [1.57, 2.74, 39.0], [4.74, 2.74, 37.1], [-0.02, 5.48, 37.1], [3.15, 5.48, 37.1], [1.57, 2.74, 37.1], [3.15, 1.83, 36.54], [-1.59, 4.57, 36.54], [1.57, 4.57, 36.54], [-0.01, 1.83, 36.54], [3.15, 1.83, 34.66], [-1.6, 4.57, 34.64], [1.57, 4.57, 34.64], [-0.01, 1.82, 34.64], [4.71, 2.72, 34.05], [3.15, 0.03, 34.05], [3.15, 5.48, 34.15], [1.6, 2.72, 34.05], [-1.52, 2.79, 32.19], [-0.02, 5.39, 32.19], [3.15, 5.48, 32.18], [1.48, 2.79, 32.19], [-1.58, 4.56, 31.85], [1.55, 4.56, 31.85], [-0.02, 1.85, 31.85]], "relaxed_positions_A": [[1.58, 0.91, 7.66], [-0.0, 1.83, 9.22], [1.58, 0.91, 10.79], [0.0, 1.83, 13.84], [1.58, 0.91, 15.4], [0.0, 1.83, 16.96], [1.58, 0.91, 20.05], [0.0, 1.83, 21.61], [1.58, 0.91, 23.17], [-0.01, 1.83, 26.25], [1.6, 0.93, 27.81], [-0.01, 1.82, 29.35], [0.0, 3.66, 7.66], [-1.58, 4.57, 9.22], [0.0, 3.66, 10.79], [-1.58, 4.57, 13.84], [0.0, 3.66, 15.4], [-1.58, 4.57, 16.96], [0.0, 3.66, 20.05], [-1.58, 4.57, 21.61], [0.0, 3.66, 23.17], [-1.59, 4.57, 26.25], [-0.01, 3.66, 27.81], [-1.6, 4.57, 29.35], [4.75, 0.91, 7.66], [3.17, 1.83, 9.22], [4.75, 0.91, 10.79], [3.17, 1.83, 13.84], [4.75, 0.91, 15.4], [3.17, 1.83, 16.96], [4.75, 0.91, 20.05], [3.17, 1.83, 21.61], [4.75, 0.91, 23.17], [3.16, 1.83, 26.23], [4.72, 0.93, 27.81], [3.16, 1.83, 29.42], [3.17, 3.66, 7.66], [1.58, 4.57, 9.22], [3.17, 3.66, 10.79], [1.58, 4.57, 13.84], [3.17, 3.66, 15.4], [1.58, 4.57, 16.96], [3.17, 3.66, 20.05], [1.58, 4.57, 21.61], [3.17, 3.66, 23.17], [1.58, 4.57, 26.25], [3.16, 3.63, 27.81], [1.58, 4.57, 29.35], [0.01, 3.65, 52.83], [-1.43, 2.81, 51.92], [-0.02, 5.32, 51.87], [-3.16, 5.48, 51.63], [1.5, 2.79, 51.94], [3.18, 1.83, 51.53], [-1.69, 4.62, 51.18], [1.67, 4.62, 51.2], [0.03, 1.7, 51.18], [3.16, 1.83, 49.53], [-1.62, 4.55, 49.32], [1.55, 4.59, 49.32], [0.0, 1.83, 49.31], [4.73, 2.72, 48.81], [-0.03, 5.48, 48.83], [3.14, 5.48, 48.81], [1.58, 2.76, 48.83], [4.74, 2.74, 46.92], [-0.01, 5.48, 46.92], [3.16, 5.48, 46.92], [1.57, 2.74, 46.92], [3.16, 1.83, 46.37], [-1.6, 4.57, 46.37], [1.57, 4.57, 46.37], [-0.01, 1.83, 46.37], [3.16, 1.83, 44.47], [-1.6, 4.57, 44.47], [1.57, 4.57, 44.47], [-0.01, 1.83, 44.47], [4.74, 2.74, 43.92], [-0.01, 5.48, 43.92], [3.16, 5.48, 43.92], [1.57, 2.74, 43.92], [4.74, 2.74, 42.01], [-0.01, 5.48, 42.01], [3.16, 5.48, 42.01], [1.57, 2.74, 42.01], [3.16, 1.83, 41.46], [-1.6, 4.57, 41.46], [1.57, 4.57, 41.46], [-0.01, 1.83, 41.46], [3.16, 1.83, 39.56], [-1.6, 4.57, 39.56], [1.57, 4.57, 39.56], [-0.01, 1.83, 39.56], [4.74, 2.74, 39.01], [-0.01, 5.48, 39.01], [3.16, 5.48, 39.01], [1.57, 2.74, 39.01], [4.74, 2.74, 37.11], [-0.01, 5.48, 37.11], [3.16, 5.48, 37.11], [1.57, 2.74, 37.11], [3.16, 1.83, 36.55], [-1.59, 4.57, 36.54], [1.57, 4.57, 36.54], [-0.01, 1.83, 36.54], [3.16, 1.83, 34.68], [-1.6, 4.57, 34.64], [1.58, 4.57, 34.64], [-0.01, 1.82, 34.64], [4.7, 2.72, 34.05], [3.16, 0.04, 34.05], [3.16, 5.48, 34.16], [1.61, 2.72, 34.05], [-1.52, 2.78, 32.2], [-0.01, 5.4, 32.2], [3.16, 5.48, 32.2], [1.5, 2.78, 32.2], [-1.57, 4.56, 31.92], [1.55, 4.55, 31.92], [-0.01, 1.86, 31.92]], "largest_force_eV_per_A": 0.033}, "notes_on_the_results": {"warnings": ["The slab of AlN carries a field, by which its levels are put 0.74 eV higher at the interface than in its middle. The values are less sure for that.", "Alone, the slab of AlN has states deep in its gap, as a face that isn't fully reconstructed does. Its bare levels, the dipole and the work may therefore be far from a real surface's.", "The joined cell has next to no gap in r²SCAN, so the offsets depend on how the states there are filled."]}, "run_times": ["structure search with the learned potential PET-MAD and D3 (120 atoms): 328 s on 16 vCPUs (AMD EPYC).", "r²SCAN+rVV10 potentials and edges of a bulk crystal in our DFT code, 2 runs (4 to 6 atoms): 4 to 7 s each on 16 vCPUs (AMD EPYC).", "HSE06 band edges of a bulk crystal in our DFT code, 2 runs (4 to 6 atoms): 8 to 10 s each on 16 vCPUs (AMD EPYC, Intel Xeon).", "r²SCAN+rVV10 relaxation of a slab in our DFT code, 5 runs (48 to 120 atoms): 47 to 985 s each on 16 vCPUs (AMD EPYC).", "r²SCAN+rVV10 single point of a slab in our DFT code, 5 runs (48 to 120 atoms): 20 to 289 s each on 16 vCPUs (AMD EPYC, Intel Xeon)."]}